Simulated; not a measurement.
{"formula": "TlRa2SbO6", "space_group": "Fm-3m", "property": "Bader charges", "method": {"name": "r²SCAN, with Bader's analysis of the density", "program": "our DFT code", "known_error": "In our tests on over 100 crystals, our DFT code's and VASP's mean charges of an element differed by 0.01 e in the median, and by about 0.3 e at most, in perchlorates, where our DFT code's match a calculation with all the electrons."}, "notes": ["A Bader charge is not an oxidation state: in a salt it's usually smaller, and in an alloy it also counts how the atoms share the space.", "Our own script averages the atoms' charges, and gives any maximum of the density on a bond between two like atoms of a non-metal or metalloid to those atoms.", "Electrons between the atoms, as in an electride, count as an atom's unless the density has a maximum there.", "The values leave out spin–orbit coupling.", "The remaining notes are on the crystal's structure and ground state.", "Nearly all the compounds of Ra from which the hull is built are copies of like elements' compounds, so a missing competing phase is likelier than usual."], "caution": "The crystal's structure or ground state is in some doubt; see the notes after the results.", "values": {"mean_charges_e": {"Tl": 1.67, "Ra": 1.63, "Sb": 3.0, "O": -1.32}, "mean_basin_volumes_Å3": {"Tl": 14.6, "Ra": 25.2, "Sb": 8.9, "O": 13.4}}, "structure": {"cell": {"a": 8.519}, "sites": [["Tl", "4a", 0, 0, 0], ["Ra", "8c", 0.25, 0.25, 0.25], ["Sb", "4b", 0.5, 0.5, 0.5], ["O", "24e", 0.2651, 0, 0]], "relaxed_in": "r²SCAN", "starting_structure": "a guess, made by putting other elements into another crystal's structure, with its cell estimated from like compounds, by learned potentials and a fit to DFT's volumes"}, "ground_state": {"method": "r²SCAN", "program": "our DFT code", "energy_above_hull_meV_per_atom": 0, "magnetic_order": "none"}, "notes_on_the_results": {"notes": ["The remaining notes are on the crystal's structure and ground state.", "The ground state's bands, in r²SCAN, touch or overlap only slightly, and that functional can close a real gap."]}, "run_times": {"this_property": ["Our DFT code, r²SCAN single point with Bader charges (10 atoms, 8×8×8 k-mesh): 16 s on 4 vCPUs (Intel Xeon)."]}}